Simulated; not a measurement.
{"material": "C2/c Nb₂O₅(001) on P6₃/mmc MoTe₂(0001)", "family": "junctions of semiconductors and insulators", "design": {"substrate": "MoTe2", "film": "Nb2O5", "fit": 1}, "method": "One abrupt interface between two stoichiometric slabs in vacuum, at 0 K, with the film strained to the substrate. Indices are on the axes of each space group's standard setting. Each crystal was relaxed beforehand in r²SCAN+rVV10 in VASP. The learned potential PET-MAD ranked its faces and endings, and with D3 chose the arrangement, and but for magnetic metals and some other magnets set the film's thinning and inner displacements and each slab's far face, which DFT holds as they are. r²SCAN+rVV10 in our DFT code (PAW, 480 eV, dipole correction) relaxed up to 6 Å on each side of the interface, and the same atoms of each slab alone, for up to three pairs of endings. The values are those of the pair with the highest work of separation less the cost of its two cuts, which is the potential's less what the bare slabs gain in DFT. Band edges are those of the unstrained bulk crystals in HSE06, plus any spin–orbit shift from r²SCAN in VASP, lined up by the atoms' potentials in each slab's middle, and followed to the interface along any field there.", "check_against_measurements": {"summary": "The valence offsets were compared with published measurements on 103 pairs, whatever face was measured, and the conduction offsets on 40, many of them derived from measured gaps. They were 0.91 and 0.93 eV off (root mean square). Half of the valence offsets were within 0.38 eV, but 19 missed by over 1 eV, and the worst by 3.9 eV. Sorted afterwards, those with a face that is said to be made neutral by a partly filled plane, or with a warning of a field, did no better than predicting no change, and those with a gap of over 6 eV were about 1.2 eV off. The work and the dipole are unchecked. About a fifth of the library was added after this comparison: most of its magnets, ordered alloys and semimetals, every crystal of over 24 atoms, and those with Pr, Nd or a noble gas.", "properties": {"valence offset": {"bar": "missed, with a mean error in a change of 0.92 eV, against a bar of 0.35 and 1.76 for predicting no change", "least_change_taken_as_resolved": "0.95 eV"}, "conduction offset": {"bar": "missed, with a mean error in a change of 0.70 eV, against a bar of 0.35 and 1.42 for predicting no change", "least_change_taken_as_resolved": "0.95 eV"}}}, "known_limit": "Our DFT code often warns that a k-mesh, which is shifted off Γ, lacks the crystal's symmetry. For 107 bulk crystals with that warning, the HSE06 gaps were within 0.1 eV of VASP's. Its effect on the slabs is untested.", "warnings": ["Nothing tests how far the two crystals would react in time, or whether this interface could be grown. Other faces, endings or oxygen contents can give very different values."], "caution": "Some of these results are doubtful; see the notes after them.", "substrate": {"formula": "MoTe2", "space_group": "P6_3/mmc", "lattice_lengths_A": [3.546, 3.546, 14.239], "face": "(0001)", "cells_in_the_ending": 1, "outer_planes_before_relaxing": "Te, Mo at 1.8 Å", "on_the_relaxed_bare_face": "each element's outermost atom lies at a depth of 0.0 Å for Te and 1.8 Å for Mo", "hse06_gap_eV": 1.21, "r2scan_rvv10_gap_without_spin_orbit_coupling_eV": 0.9, "spin_orbit_coupling_included": true, "bare_ionisation_energy_eV": 5.14, "bare_electron_affinity_eV": 3.93}, "film": {"formula": "Nb2O5", "space_group": "C2/c", "lattice_lengths_A": [12.77, 4.868, 5.545], "face": "(001)", "cells_in_the_ending": 1, "outer_planes_before_relaxing": "O, O at 0.9 Å, Nb₂O at 1.5 Å, O at 2.2 Å", "on_the_relaxed_bare_face": "each element's outermost atom lies at a depth of 0.0 Å for O and 1.4 Å for Nb", "note": "The lattice lengths are the unstrained crystal's, and the bare levels the strained film's.", "hse06_gap_eV": 4.11, "r2scan_rvv10_gap_without_spin_orbit_coupling_eV": 3.09, "spin_orbit_coupling_included": true, "bare_ionisation_energy_eV": 9.01, "bare_electron_affinity_eV": 4.9}, "fit": "3 cells of Nb₂O₅(001) on 8 of MoTe₂(0001), with [130] along [5-4-10], in 87.1 Å² and 243 atoms; the film is strained by −2.9% and −3.8% in the plane and +3.5% along its normal", "values": {"valence_offset_eV": -3.68, "conduction_offset_eV": -0.78, "work_of_separation_J_per_m2": 0.25, "shortest_distance_across_A": 3.14, "interface_dipole_eV": 0.19, "alignment": "staggered (type II), with the lower conduction edge in Nb₂O₅ and the higher valence edge in MoTe₂"}, "standard_errors": {"valence_offset_eV": 0.2, "conduction_offset_eV": 0.2, "interface_dipole_eV": 0.2}, "definitions": {"valence_offset_eV": "The film's valence edge less the substrate's.", "conduction_offset_eV": "The film's conduction edge less the substrate's.", "work_of_separation_J_per_m2": "The energy to part the interface into two relaxed slabs, with the film still strained.", "shortest_distance_across_A": "The shortest distance between an atom of the substrate and one of the film.", "interface_dipole_eV": "How far joining raises the film's levels against the substrate's, from where a common vacuum level puts them.", "standard_errors": "Rough allowances for tied endings, a field in a slab, charge in r²SCAN's bands or a semimetal's gap on the k-mesh. They aren't statistical, and leave out the method's own error."}, "search": ["the learned potential PET-MAD, with D3's dispersion, relaxed 32 placings, and has a work of separation of 0.40 J/m² for this one", "MoTe₂ ends, before relaxing and in one cell of its face, in Te, Mo at 1.8 Å", "Nb₂O₅ ends, before relaxing and in one cell of its face, in O, O at 0.9 Å, Nb₂O at 1.5 Å, O at 2.2 Å"], "other_endings": [], "bonding": "shortest distance across 3.14 Å (O–Te, the film's atom first); contacts within 1.17 times their covalent radii and 0.7 Å of both atoms' shortest: none", "structure": {"cell_A": [[-1.773, 9.212, 0.0], [-8.865, -3.071, 0.0], [0.0, 0.0, 60.48]], "symbols": "Te Mo Te Te Mo Te Te Mo Te Te Mo Te Te Mo Te Te Mo Te Te Mo Te Te Mo Te Te Mo Te Te Mo Te Te Mo Te Te Mo Te Te Mo Te Te Mo Te Te Mo Te Te Mo Te Te Mo Te Te Mo Te Te Mo Te Te Mo Te Te Mo Te Te Mo Te Te Mo Te Te Mo Te Te Mo Te Te Mo Te Te Mo Te Te Mo Te Te Mo Te Te Mo Te Te Mo Te Te Mo Te O O Nb O Nb O O O O Nb O Nb O O O O Nb O Nb O O O O Nb O Nb O O O O Nb O Nb O O O O Nb O Nb O O O O Nb O Nb O O O O Nb O Nb O O O O Nb O Nb O O O O Nb O Nb O O O O Nb O Nb O O O O Nb O Nb O O O O Nb O Nb O O O O Nb O Nb O O O O Nb O Nb O O O O Nb O Nb O O O O Nb O Nb O O O O Nb O Nb O O O O Nb O Nb O O O O Nb O Nb O O O O Nb O Nb O O", "substrate_atoms": 96, "positions_from_the_learned_potential_A": [[-5.32, 1.02, 6.61], [-7.1, 2.05, 8.4], [-5.32, 1.02, 10.2], [-7.09, 2.05, 13.67], [-5.32, 1.02, 15.47], [-7.09, 2.05, 17.27], [-5.32, 1.02, 20.79], [-7.09, 2.05, 22.59], [-5.32, 1.02, 24.38], [-7.08, 2.05, 27.87], [-5.3, 1.04, 29.66], [-7.07, 2.08, 31.45], [-7.1, 4.09, 6.61], [-8.87, 5.12, 8.4], [-7.1, 4.09, 10.2], [-8.86, 5.12, 13.67], [-7.09, 4.09, 15.47], [-8.86, 5.12, 17.27], [-7.09, 4.09, 20.79], [-8.86, 5.12, 22.59], [-7.09, 4.09, 24.38], [-8.85, 5.14, 27.86], [-7.07, 4.11, 29.64], [-8.82, 5.13, 31.44], [-1.78, 1.02, 6.61], [-3.55, 2.05, 8.4], [-1.78, 1.02, 10.2], [-3.55, 2.05, 13.67], [-1.77, 1.02, 15.47], [-3.55, 2.05, 17.27], [-1.77, 1.02, 20.79], [-3.55, 2.05, 22.59], [-1.77, 1.02, 24.38], [-3.53, 2.07, 27.88], [-1.75, 1.04, 29.67], [-3.53, 2.06, 31.46], [-3.55, 4.09, 6.61], [-5.33, 5.12, 8.4], [-3.55, 4.09, 10.2], [-5.32, 5.12, 13.67], [-3.55, 4.09, 15.47], [-5.32, 5.12, 17.27], [-3.55, 4.09, 20.79], [-5.32, 5.12, 22.59], [-3.55, 4.09, 24.38], [-5.29, 5.13, 27.85], [-3.53, 4.11, 29.67], [-5.31, 5.15, 31.44], [-5.32, 7.17, 6.61], [-5.33, -1.02, 8.4], [-5.32, 7.16, 10.2], [-5.32, -1.02, 13.67], [-5.32, 7.17, 15.47], [-5.32, -1.02, 17.27], [-5.32, 7.17, 20.79], [-5.32, -1.02, 22.59], [-5.32, 7.17, 24.38], [-5.3, -1.0, 27.86], [-5.29, 7.18, 29.63], [-5.28, -1.02, 31.43], [-7.1, -2.05, 6.61], [-8.87, -1.02, 8.4], [-7.1, -2.05, 10.2], [-8.86, -1.02, 13.67], [-7.09, -2.05, 15.47], [-8.86, -1.02, 17.27], [-7.09, -2.05, 20.79], [-8.86, -1.02, 22.59], [-7.09, -2.05, 24.38], [-8.85, -1.0, 27.87], [-7.07, -2.03, 29.65], [-8.83, -1.01, 31.46], [-8.87, 1.02, 6.61], [-1.78, 5.12, 8.4], [-8.87, 1.02, 10.2], [-1.77, 5.12, 13.67], [-8.86, 1.02, 15.47], [-1.77, 5.12, 17.27], [-8.86, 1.02, 20.79], [-1.77, 5.12, 22.59], [-8.86, 1.02, 24.38], [-1.75, 5.13, 27.88], [-8.85, 1.04, 29.67], [-1.76, 5.14, 31.47], [-1.78, 7.17, 6.61], [-3.55, 8.19, 8.4], [-1.78, 7.16, 10.2], [-3.55, 8.19, 13.67], [-1.77, 7.17, 15.47], [-3.55, 8.19, 17.27], [-1.77, 7.17, 20.79], [-3.55, 8.19, 22.59], [-1.77, 7.17, 24.38], [-3.51, 8.21, 27.86], [-1.75, 7.18, 29.66], [-3.54, 8.2, 31.44], [-3.34, 1.14, 53.87], [-5.34, 7.75, 52.91], [-3.99, 0.43, 52.47], [-3.53, 4.94, 52.71], [-4.75, 6.22, 52.03], [-6.27, 5.31, 51.46], [-3.93, 2.01, 51.15], [-4.11, 6.86, 50.51], [-4.27, -0.53, 50.11], [-3.54, 2.75, 49.53], [-4.6, 4.31, 49.49], [-2.38, -0.61, 49.38], [-6.57, 6.31, 48.76], [-2.51, 5.96, 48.24], [-4.58, 7.8, 47.85], [-2.88, 3.36, 47.34], [-2.97, 5.17, 46.68], [-4.85, 5.34, 46.66], [-5.95, 6.89, 46.63], [-3.4, 0.92, 45.97], [-2.86, 6.8, 45.47], [-5.44, 7.64, 45.07], [-3.12, 4.3, 44.57], [-4.72, 3.46, 43.92], [-5.81, 5.0, 43.88], [-3.56, 0.06, 43.86], [-3.64, 1.87, 43.21], [-3.72, 6.65, 42.69], [-4.0, -0.72, 42.31], [-4.08, 4.05, 41.8], [-4.17, 5.86, 41.14], [-6.05, 6.03, 41.12], [-5.37, -1.63, 41.09], [-2.24, 5.71, 40.43], [-4.08, 7.55, 40.0], [-4.92, -0.84, 39.51], [-4.36, 5.05, 39.02], [-3.58, 8.26, 38.45], [-2.92, 0.62, 38.28], [-2.43, 4.85, 38.3], [-2.57, 6.68, 37.67], [-5.11, 7.45, 37.31], [-2.87, 4.15, 36.65], [-5.37, 4.79, 36.31], [-5.35, 6.57, 35.79], [-7.06, 7.01, 35.06], [-4.2, 3.29, 35.4], [-3.73, 6.79, 34.89], [-3.84, 4.16, 33.95], [-9.84, 2.17, 53.87], [-1.2, 2.63, 52.91], [-1.62, 4.53, 52.47], [-10.03, 5.96, 52.71], [-0.62, 1.1, 52.03], [-2.13, 0.2, 51.46], [-1.57, 6.11, 51.15], [-8.84, -1.32, 50.51], [-1.91, 3.56, 50.11], [-10.04, 3.77, 49.53], [-2.24, 8.4, 49.49], [-8.88, 0.41, 49.38], [-2.43, 1.19, 48.76], [-7.23, -2.23, 48.24], [-9.3, -0.39, 47.85], [-9.38, 4.38, 47.34], [-9.47, 6.19, 46.68], [-0.71, 0.22, 46.66], [-1.81, 1.77, 46.63], [-1.04, 5.02, 45.97], [-7.58, -1.39, 45.47], [-1.3, 2.52, 45.07], [-9.62, 5.33, 44.57], [-2.35, 7.55, 43.92], [-1.68, -0.12, 43.88], [-1.19, 4.15, 43.86], [-1.28, 5.97, 43.21], [-8.45, -1.54, 42.69], [-1.64, 3.37, 42.31], [-1.72, 8.14, 41.8], [-8.9, -2.33, 41.14], [-1.91, 0.91, 41.12], [-3.01, 2.46, 41.09], [-8.74, 6.74, 40.43], [-8.8, -0.64, 40.0], [-2.56, 3.25, 39.51], [-0.23, -0.07, 39.03], [-8.31, 0.09, 38.46], [-9.42, 1.66, 38.3], [-8.93, 5.87, 38.29], [-7.3, -1.5, 37.67], [-0.98, 2.33, 37.35], [-9.4, 5.17, 36.65], [-1.25, -0.35, 36.36], [-1.22, 1.42, 35.84], [-2.94, 1.82, 35.13], [-1.87, 7.38, 35.4], [-8.47, -1.4, 34.94], [-1.65, 8.32, 33.98], [-7.48, 6.26, 53.87], [-7.7, 3.65, 52.91], [-8.12, 5.55, 52.47], [-5.89, 0.84, 52.71], [-7.12, 2.12, 52.03], [-8.63, 1.22, 51.46], [-6.3, -2.08, 51.15], [-6.47, 2.77, 50.51], [-8.41, 4.59, 50.11], [-5.91, -1.34, 49.53], [-6.97, 0.21, 49.49], [-6.52, 4.51, 49.38], [-8.93, 2.21, 48.76], [-4.87, 1.86, 48.24], [-6.94, 3.7, 47.85], [-5.25, -0.74, 47.34], [-5.33, 1.07, 46.68], [-7.21, 1.24, 46.66], [-8.31, 2.79, 46.63], [-7.54, 6.04, 45.97], [-5.22, 2.71, 45.47], [-7.8, 3.54, 45.07], [-5.49, 0.21, 44.57], [-7.08, -0.63, 43.92], [-8.18, 0.91, 43.88], [-7.69, 5.18, 43.86], [-7.78, 6.99, 43.21], [-6.09, 2.55, 42.69], [-8.14, 4.39, 42.31], [-6.44, -0.04, 41.8], [-6.53, 1.77, 41.14], [-8.41, 1.94, 41.12], [-9.51, 3.48, 41.09], [-4.6, 1.62, 40.43], [-6.44, 3.45, 39.98], [-9.06, 4.27, 39.51], [-6.72, 0.96, 39.02], [-5.94, 4.17, 38.43], [-7.06, 5.74, 38.26], [-4.79, 0.76, 38.29], [-4.92, 2.6, 37.67], [-7.46, 3.35, 37.27], [-5.27, 0.06, 36.65], [-7.77, 0.7, 36.35], [-7.68, 2.45, 35.76], [-9.39, 2.92, 35.05], [-6.62, -0.8, 35.42], [-6.05, 2.72, 34.87], [-6.43, 0.15, 33.99]], "relaxed_positions_A": [[-5.32, 1.02, 6.61], [-7.1, 2.05, 8.4], [-5.32, 1.02, 10.2], [-7.09, 2.05, 13.67], [-5.32, 1.02, 15.47], [-7.09, 2.05, 17.27], [-5.32, 1.02, 20.79], [-7.09, 2.05, 22.59], [-5.32, 1.02, 24.38], [-7.1, 2.06, 27.84], [-5.33, 1.05, 29.64], [-7.1, 2.09, 31.42], [-7.1, 4.09, 6.61], [-8.87, 5.12, 8.4], [-7.1, 4.09, 10.2], [-8.86, 5.12, 13.67], [-7.09, 4.09, 15.47], [-8.86, 5.12, 17.27], [-7.09, 4.09, 20.79], [-8.86, 5.12, 22.59], [-7.09, 4.09, 24.38], [-8.87, 5.14, 27.84], [-7.09, 4.12, 29.61], [-8.84, 5.13, 31.42], [-1.78, 1.02, 6.61], [-3.55, 2.05, 8.4], [-1.78, 1.02, 10.2], [-3.55, 2.05, 13.67], [-1.77, 1.02, 15.47], [-3.55, 2.05, 17.27], [-1.77, 1.02, 20.79], [-3.55, 2.05, 22.59], [-1.77, 1.02, 24.38], [-3.55, 2.07, 27.85], [-1.77, 1.05, 29.64], [-3.55, 2.07, 31.43], [-3.55, 4.09, 6.61], [-5.33, 5.12, 8.4], [-3.55, 4.09, 10.2], [-5.32, 5.12, 13.67], [-3.55, 4.09, 15.47], [-5.32, 5.12, 17.27], [-3.55, 4.09, 20.79], [-5.32, 5.12, 22.59], [-3.55, 4.09, 24.38], [-5.31, 5.13, 27.83], [-3.55, 4.12, 29.65], [-5.34, 5.16, 31.41], [-5.32, 7.17, 6.61], [-5.33, -1.02, 8.4], [-5.32, 7.16, 10.2], [-5.32, -1.02, 13.67], [-5.32, 7.17, 15.47], [-5.32, -1.02, 17.27], [-5.32, 7.17, 20.79], [-5.32, -1.02, 22.59], [-5.32, 7.17, 24.38], [-5.32, -1.0, 27.84], [-5.31, 7.19, 29.61], [-5.3, -1.01, 31.41], [-7.1, -2.05, 6.61], [-8.87, -1.02, 8.4], [-7.1, -2.05, 10.2], [-8.86, -1.02, 13.67], [-7.09, -2.05, 15.47], [-8.86, -1.02, 17.27], [-7.09, -2.05, 20.79], [-8.86, -1.02, 22.59], [-7.09, -2.05, 24.38], [-8.87, -1.0, 27.85], [-7.09, -2.02, 29.64], [-8.86, -1.0, 31.43], [-8.87, 1.02, 6.61], [-1.78, 5.12, 8.4], [-8.87, 1.02, 10.2], [-1.77, 5.12, 13.67], [-8.86, 1.02, 15.47], [-1.77, 5.12, 17.27], [-8.86, 1.02, 20.79], [-1.77, 5.12, 22.59], [-8.86, 1.02, 24.38], [-1.78, 5.14, 27.85], [-8.87, 1.05, 29.64], [-1.77, 5.15, 31.44], [-1.78, 7.17, 6.61], [-3.55, 8.19, 8.4], [-1.78, 7.16, 10.2], [-3.55, 8.19, 13.67], [-1.77, 7.17, 15.47], [-3.55, 8.19, 17.27], [-1.77, 7.17, 20.79], [-3.55, 8.19, 22.59], [-1.77, 7.17, 24.38], [-3.53, 8.22, 27.84], [-1.77, 7.19, 29.65], [-3.56, 8.21, 31.42], [-3.35, 1.13, 53.9], [-5.35, 7.73, 52.94], [-4.0, 0.42, 52.5], [-3.54, 4.92, 52.74], [-4.76, 6.2, 52.06], [-6.28, 5.3, 51.49], [-3.94, 2.0, 51.18], [-4.12, 6.85, 50.54], [-4.28, -0.55, 50.14], [-3.55, 2.73, 49.56], [-4.61, 4.29, 49.52], [-2.39, -0.63, 49.41], [-6.58, 6.29, 48.79], [-2.52, 5.94, 48.27], [-4.58, 7.78, 47.88], [-2.89, 3.34, 47.37], [-2.98, 5.15, 46.71], [-4.86, 5.32, 46.69], [-5.96, 6.87, 46.66], [-3.41, 0.91, 46.0], [-2.87, 6.79, 45.5], [-5.45, 7.62, 45.1], [-3.13, 4.29, 44.6], [-4.72, 3.44, 43.95], [-5.82, 4.99, 43.91], [-3.57, 0.04, 43.89], [-3.65, 1.86, 43.24], [-3.73, 6.63, 42.72], [-4.01, -0.74, 42.34], [-4.09, 4.03, 41.83], [-4.18, 5.84, 41.17], [-6.06, 6.02, 41.15], [-5.38, -1.65, 41.12], [-2.24, 5.7, 40.46], [-4.1, 7.51, 40.02], [-4.91, -0.86, 39.56], [-4.37, 5.01, 39.07], [-3.6, 8.26, 38.46], [-2.92, 0.62, 38.34], [-2.44, 4.85, 38.33], [-2.58, 6.66, 37.74], [-5.11, 7.44, 37.31], [-2.87, 4.11, 36.72], [-5.34, 4.79, 36.37], [-5.33, 6.54, 35.79], [-7.03, 7.02, 35.09], [-4.18, 3.29, 35.38], [-3.7, 6.79, 34.93], [-3.8, 4.25, 34.03], [-9.85, 2.15, 53.9], [-1.21, 2.61, 52.94], [-1.63, 4.51, 52.5], [-10.04, 5.95, 52.74], [-0.63, 1.08, 52.06], [-2.14, 0.18, 51.49], [-1.58, 6.09, 51.18], [-8.85, -1.34, 50.54], [-1.92, 3.55, 50.14], [-10.05, 3.76, 49.56], [-2.25, 8.38, 49.52], [-8.89, 0.4, 49.41], [-2.44, 1.17, 48.79], [-7.24, -2.25, 48.27], [-9.31, -0.41, 47.88], [-9.39, 4.36, 47.37], [-9.48, 6.18, 46.71], [-0.72, 0.2, 46.69], [-1.82, 1.75, 46.66], [-1.05, 5.0, 46.0], [-7.59, -1.4, 45.5], [-1.31, 2.5, 45.1], [-9.63, 5.31, 44.6], [-2.36, 7.54, 43.95], [-1.68, -0.13, 43.91], [-1.2, 4.14, 43.89], [-1.29, 5.95, 43.24], [-8.46, -1.56, 42.72], [-1.65, 3.35, 42.34], [-1.73, 8.13, 41.83], [-8.91, -2.34, 41.17], [-1.92, 0.9, 41.15], [-3.02, 2.44, 41.12], [-8.75, 6.72, 40.46], [-8.82, -0.68, 40.01], [-2.54, 3.23, 39.56], [-0.23, -0.11, 39.08], [-8.33, 0.08, 38.46], [-9.42, 1.65, 38.36], [-8.95, 5.87, 38.32], [-7.3, -1.52, 37.73], [-0.96, 2.31, 37.32], [-9.41, 5.13, 36.72], [-1.24, -0.37, 36.42], [-1.18, 1.38, 35.81], [-2.89, 1.83, 35.14], [-1.86, 7.36, 35.4], [-8.41, -1.41, 34.96], [-1.64, 8.4, 34.07], [-7.49, 6.25, 53.9], [-7.71, 3.64, 52.94], [-8.13, 5.54, 52.5], [-5.9, 0.83, 52.74], [-7.13, 2.11, 52.06], [-8.64, 1.2, 51.49], [-6.31, -2.1, 51.18], [-6.48, 2.75, 50.54], [-8.42, 4.57, 50.14], [-5.92, -1.36, 49.56], [-6.98, 0.2, 49.52], [-6.53, 4.49, 49.41], [-8.94, 2.2, 48.79], [-4.88, 1.85, 48.27], [-6.95, 3.69, 47.88], [-5.25, -0.75, 47.37], [-5.34, 1.06, 46.71], [-7.22, 1.23, 46.69], [-8.32, 2.77, 46.66], [-7.55, 6.03, 46.0], [-5.23, 2.69, 45.5], [-7.81, 3.53, 45.1], [-5.5, 0.19, 44.6], [-7.09, -0.65, 43.95], [-8.19, 0.89, 43.91], [-7.7, 5.16, 43.89], [-7.79, 6.97, 43.24], [-6.1, 2.54, 42.72], [-8.15, 4.38, 42.34], [-6.45, -0.06, 41.83], [-6.54, 1.75, 41.17], [-8.42, 1.92, 41.15], [-9.52, 3.47, 41.12], [-4.61, 1.6, 40.46], [-6.47, 3.41, 39.99], [-9.04, 4.26, 39.56], [-6.72, 0.92, 39.08], [-5.96, 4.16, 38.44], [-7.06, 5.73, 38.31], [-4.8, 0.76, 38.32], [-4.93, 2.57, 37.73], [-7.44, 3.34, 37.23], [-5.26, 0.03, 36.72], [-7.74, 0.69, 36.42], [-7.64, 2.42, 35.72], [-9.35, 2.93, 35.07], [-6.6, -0.8, 35.41], [-6.0, 2.75, 34.89], [-6.4, 0.25, 34.08]], "largest_force_eV_per_A": 0.02}, "notes_on_the_results": {"warnings": ["In r²SCAN's narrower gaps the two crystals' bands overlap, so charge that passes between them may make the offsets too small."]}, "run_times": ["structure search with the learned potential PET-MAD and D3 (243 atoms): 390 s on 16 vCPUs (Intel Xeon).", "r²SCAN+rVV10 potentials and edges of a bulk crystal in our DFT code, 2 runs (6 to 14 atoms): 4 to 8 s each on 16 vCPUs (AMD EPYC, Intel Xeon).", "HSE06 band edges of a bulk crystal in our DFT code, 2 runs (6 to 14 atoms): 19 to 31 s each on 16 vCPUs (Intel Xeon).", "r²SCAN+rVV10 relaxation of a slab in our DFT code, 3 runs (96 to 243 atoms): 62 to 1,028 s each on 16 vCPUs (AMD EPYC).", "r²SCAN+rVV10 single point of a slab in our DFT code, 3 runs (96 to 243 atoms): 72 to 351 s each on 16 vCPUs (AMD EPYC)."]}